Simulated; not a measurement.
{"material": "Pna2₁ ZnCl₂(010) on P4/nmm LaCuOS(001)", "family": "junctions of semiconductors and insulators", "design": {"substrate": "LaCuOS", "film": "ZnCl2", "fit": 1}, "method": "One abrupt interface between two stoichiometric slabs in vacuum, at 0 K, with the film strained to the substrate. Indices are on the axes of each space group's standard setting. Each crystal was relaxed beforehand in r²SCAN+rVV10 in VASP. The learned potential PET-MAD ranked its faces and endings, and with D3 chose the arrangement, and but for magnetic metals and some other magnets set the film's thinning and inner displacements and each slab's far face, which DFT holds as they are. r²SCAN+rVV10 in our DFT code (PAW, 480 eV, dipole correction) relaxed up to 6 Å on each side of the interface, and the same atoms of each slab alone, for up to three pairs of endings. The values are those of the pair with the highest work of separation less the cost of its two cuts, which is the potential's less what the bare slabs gain in DFT. Band edges are those of the unstrained bulk crystals in HSE06, plus any spin–orbit shift from r²SCAN in VASP, lined up by the atoms' potentials in each slab's middle, and followed to the interface along any field there.", "check_against_measurements": {"summary": "The valence offsets were compared with published measurements on 103 pairs, whatever face was measured, and the conduction offsets on 40, many of them derived from measured gaps. They were 0.91 and 0.93 eV off (root mean square). Half of the valence offsets were within 0.38 eV, but 19 missed by over 1 eV, and the worst by 3.9 eV. Sorted afterwards, those with a face that is said to be made neutral by a partly filled plane, or with a warning of a field, did no better than predicting no change, and those with a gap of over 6 eV were about 1.2 eV off. The work and the dipole are unchecked. About a fifth of the library was added after this comparison: most of its magnets, ordered alloys and semimetals, every crystal of over 24 atoms, and those with Pr, Nd or a noble gas.", "properties": {"valence offset": {"bar": "missed, with a mean error in a change of 0.92 eV, against a bar of 0.35 and 1.76 for predicting no change", "least_change_taken_as_resolved": "0.95 eV"}, "conduction offset": {"bar": "missed, with a mean error in a change of 0.70 eV, against a bar of 0.35 and 1.42 for predicting no change", "least_change_taken_as_resolved": "0.95 eV"}}}, "warnings": ["Nothing tests how far the two crystals would react in time, or whether this interface could be grown. Other faces, endings or oxygen contents can give very different values."], "caution": "Some of these results are doubtful; see the notes after them.", "substrate": {"formula": "LaCuOS", "space_group": "P4/nmm", "lattice_lengths_A": [3.965, 3.965, 8.464], "face": "(001)", "cells_in_the_ending": 1, "outer_planes_before_relaxing": "Cu, S at 1.3 Å, La at 3.0 Å (the cut goes through a plane of Cu₂, and leaves it partly filled, with Cu)", "on_the_relaxed_bare_face": "each element's outermost atom lies at a depth of 0.0 Å for Cu, 0.8 Å for S, 2.5 Å for La and 3.8 Å for O", "hse06_gap_eV": 2.86, "r2scan_rvv10_gap_without_spin_orbit_coupling_eV": 1.91, "spin_orbit_coupling_included": true, "bare_ionisation_energy_eV": 5.01, "bare_electron_affinity_eV": 2.15}, "film": {"formula": "ZnCl2", "space_group": "Pna2_1", "lattice_lengths_A": [6.367, 7.531, 6.056], "face": "(010)", "cells_in_the_ending": 1, "outer_planes_before_relaxing": "ZnCl₂, ZnCl₂ at 1.9 Å", "on_the_relaxed_bare_face": "each element's outermost atom lies at a depth of 0.0 Å for Cl and 0.8 Å for Zn", "note": "The lattice lengths are the unstrained crystal's, and the bare levels the strained film's.", "hse06_gap_eV": 5.57, "r2scan_rvv10_gap_without_spin_orbit_coupling_eV": 4.61, "spin_orbit_coupling_included": true, "bare_ionisation_energy_eV": 9.08, "bare_electron_affinity_eV": 3.51}, "fit": "2 cells of ZnCl₂(010) on 5 of LaCuOS(001), with [10-1] along [120], in 78.6 Å² and 180 atoms; the film is strained by +3.5% and −1.6% in the plane and +0.0% along its normal", "values": {"valence_offset_eV": -2.83, "conduction_offset_eV": -0.12, "work_of_separation_J_per_m2": 0.82, "shortest_distance_across_A": 2.32, "interface_dipole_eV": 1.24, "alignment": "between types I and II, as the two conduction edges are nearly level"}, "standard_errors": {}, "definitions": {"valence_offset_eV": "The film's valence edge less the substrate's.", "conduction_offset_eV": "The film's conduction edge less the substrate's.", "work_of_separation_J_per_m2": "The energy to part the interface into two relaxed slabs, with the film still strained.", "shortest_distance_across_A": "The shortest distance between an atom of the substrate and one of the film.", "interface_dipole_eV": "How far joining raises the film's levels against the substrate's, from where a common vacuum level puts them."}, "search": ["the learned potential PET-MAD, with D3's dispersion, relaxed 64 placings of 2 pairs of endings, and has a work of separation of 0.90 J/m² for this one", "LaCuOS ends, before relaxing and in one cell of its face, in Cu, S at 1.3 Å, La at 3.0 Å (the cut goes through a plane of Cu₂, and leaves it partly filled, with Cu)", "ZnCl₂ ends, before relaxing and in one cell of its face, in ZnCl₂, ZnCl₂ at 1.9 Å"], "other_endings": ["in the same DFT with ZnCl₂ ending in another arrangement of the same planes, which ranks 0.04 J/m² behind: valence offset −2.90 eV, conduction offset −0.19 eV, dipole +1.18 eV and work of separation 0.80 J/m², with a bare ionisation energy of 9.09 eV for ZnCl₂ and Zn–S nearest across (its joined cell's furthest atom, of Cl, moved 2.10 Å; less sure, for a rearranged joined cell and the start of a reaction or of mixing)"], "bonding": "shortest distance across 2.32 Å (Zn–S, the film's atom first); contacts within 1.17 times their covalent radii and 0.7 Å of both atoms' shortest: Zn–S 3.8 per nm² at 2.32–2.34 Å, Cl–Cu 7.6 per nm² at 2.33–2.59 Å, Zn–Cu 5.1 per nm² at 2.67–2.94 Å", "structure": {"cell_A": [[3.965, 7.929, 0.0], [-7.929, 3.965, 0.0], [0.0, 0.0, 57.6]], "symbols": "Cu S La O O La S Cu Cu S La O O La S Cu Cu S La O O La S Cu Cu S La O O La S Cu Cu S La O O La S Cu Cu S La O O La S Cu Cu S La O O La S Cu Cu S La O O La S Cu Cu S La O O La S Cu Cu S La O O La S Cu Cu S La O O La S Cu Cu S La O O La S Cu Cu S La O O La S Cu Cu S La O O La S Cu Cu S La O O La S Cu Cl Cl Zn Zn Cl Cl Cl Cl Zn Zn Cl Cl Cl Cl Zn Zn Cl Cl Cl Cl Zn Zn Cl Cl Cl Cl Zn Zn Cl Cl Cl Cl Zn Zn Cl Cl Cl Cl Zn Zn Cl Cl Cl Cl Zn Zn Cl Cl Cl Cl Zn Zn Cl Cl Cl Cl Zn Zn Cl Cl", "substrate_atoms": 120, "positions_from_the_learned_potential_A": [[-3.97, 3.95, 6.89], [-3.96, 5.94, 7.67], [-1.98, 3.97, 9.42], [-3.96, 3.96, 10.66], [-1.98, 5.95, 10.68], [-3.96, 5.95, 11.94], [-1.98, 3.96, 13.53], [-3.96, 3.96, 14.88], [-1.98, 5.95, 14.88], [-3.96, 5.95, 16.23], [-1.98, 3.96, 17.85], [-3.96, 3.96, 19.11], [-1.98, 5.95, 19.11], [-3.96, 5.95, 20.38], [-1.98, 3.96, 22.0], [-3.96, 3.96, 23.35], [-1.98, 5.95, 23.35], [-3.96, 5.95, 24.69], [-1.99, 3.97, 26.31], [-3.99, 3.96, 27.54], [-1.97, 5.96, 27.59], [-3.97, 5.95, 28.79], [-2.06, 4.0, 30.41], [-2.51, 5.8, 31.63], [-3.97, 7.92, 6.89], [-3.96, 9.9, 7.67], [-1.98, 7.93, 9.42], [-3.96, 7.93, 10.66], [-1.98, 9.91, 10.68], [-3.96, 9.91, 11.94], [-1.98, 7.93, 13.53], [-3.96, 7.93, 14.88], [-1.98, 9.91, 14.88], [-3.96, 9.91, 16.23], [-1.98, 7.93, 17.85], [-3.96, 7.93, 19.11], [-1.98, 9.91, 19.11], [-3.96, 9.91, 20.38], [-1.98, 7.93, 22.0], [-3.96, 7.93, 23.35], [-1.98, 9.91, 23.35], [-3.96, 9.91, 24.69], [-1.95, 7.93, 26.32], [-3.94, 7.94, 27.52], [-1.98, 9.91, 27.61], [-4.0, 9.9, 28.82], [-1.82, 7.83, 30.73], [-2.14, 9.91, 31.37], [3.96, 7.92, 6.89], [0.0, 1.97, 7.67], [-5.94, 3.97, 9.42], [-7.93, 3.96, 10.66], [-5.95, 5.95, 10.68], [0.0, 1.98, 11.94], [-5.95, 3.96, 13.53], [0.0, 0.0, 14.88], [-5.95, 5.95, 14.88], [0.0, 1.98, 16.23], [-5.95, 3.96, 17.85], [0.0, 0.0, 19.11], [-5.95, 5.95, 19.11], [0.0, 1.98, 20.38], [-5.95, 3.96, 22.0], [0.0, 0.0, 23.35], [-5.95, 5.95, 23.35], [0.0, 1.98, 24.69], [-5.97, 3.95, 26.3], [3.96, 7.93, 27.56], [-5.95, 5.94, 27.53], [0.01, 2.02, 28.82], [-5.98, 4.07, 30.6], [-5.54, 6.12, 31.49], [-0.01, 3.95, 6.89], [0.0, 5.94, 7.67], [-5.94, 7.93, 9.42], [0.0, 3.96, 10.66], [1.98, 5.95, 10.68], [0.0, 5.95, 11.94], [1.98, 3.96, 13.53], [0.0, 3.96, 14.88], [1.98, 5.95, 14.88], [0.0, 5.95, 16.23], [1.98, 3.96, 17.85], [0.0, 3.96, 19.11], [1.98, 5.95, 19.11], [0.0, 5.95, 20.38], [1.98, 3.96, 22.0], [0.0, 3.96, 23.35], [1.98, 5.95, 23.35], [0.0, 5.95, 24.69], [1.98, 3.97, 26.3], [-0.01, 3.98, 27.53], [1.97, 5.95, 27.58], [-0.0, 5.9, 28.9], [-5.91, 7.92, 30.31], [1.94, 5.85, 31.49], [-0.01, 7.92, 6.89], [0.0, 9.9, 7.67], [1.98, 7.93, 9.42], [0.0, 7.93, 10.66], [-1.98, 1.98, 10.68], [-3.96, 1.98, 11.94], [1.98, 7.93, 13.53], [0.0, 7.93, 14.88], [-1.98, 1.98, 14.88], [-3.96, 1.98, 16.23], [1.98, 7.93, 17.85], [0.0, 7.93, 19.11], [-1.98, 1.98, 19.11], [-3.96, 1.98, 20.38], [1.98, 7.93, 22.0], [0.0, 7.93, 23.35], [-1.98, 1.98, 23.35], [-3.96, 1.98, 24.69], [1.97, 7.93, 26.33], [0.01, 7.92, 27.63], [-1.99, 1.99, 27.57], [-3.96, 2.0, 28.83], [2.14, 7.94, 30.5], [-2.13, 2.05, 31.36], [2.63, 5.52, 50.71], [-1.62, 8.28, 50.44], [-3.81, 8.22, 49.92], [-0.41, 7.67, 48.62], [1.74, 8.42, 48.6], [-6.42, 3.42, 48.5], [-1.44, 8.38, 46.7], [-5.18, 9.45, 46.65], [0.6, 4.7, 46.62], [3.26, 6.68, 44.78], [-6.44, 3.36, 44.75], [1.85, 8.45, 44.74], [-5.09, 9.45, 42.89], [-1.49, 8.32, 42.88], [-3.68, 7.67, 42.84], [-0.37, 7.67, 41.02], [1.77, 8.46, 40.98], [-6.4, 3.42, 40.96], [-1.44, 8.38, 39.13], [-5.17, 9.45, 39.11], [0.62, 4.69, 39.08], [-4.67, 10.42, 37.13], [-2.51, 11.13, 37.12], [1.9, 8.31, 36.74], [2.46, 5.01, 35.54], [-1.8, 8.0, 34.99], [-3.95, 7.35, 35.16], [-0.93, 7.63, 32.89], [0.49, 9.5, 33.2], [-3.92, 9.99, 32.91], [-3.32, 3.53, 50.71], [0.36, 2.33, 50.44], [-1.83, 2.27, 49.92], [-6.36, 5.69, 48.62], [-4.21, 6.43, 48.6], [-0.47, 5.4, 48.5], [0.54, 2.44, 46.7], [-3.19, 3.5, 46.65], [-5.34, 2.72, 46.62], [-2.69, 4.7, 44.78], [-0.5, 5.35, 44.75], [-4.1, 6.47, 44.74], [-3.11, 3.5, 42.89], [0.49, 2.37, 42.88], [-1.7, 1.72, 42.84], [-6.32, 5.68, 41.02], [-4.18, 6.47, 40.98], [-0.45, 5.4, 40.96], [0.54, 2.43, 39.13], [-3.19, 3.5, 39.11], [-5.33, 2.71, 39.08], [-2.57, 4.75, 37.35], [-0.47, 5.6, 37.34], [-4.26, 6.23, 37.11], [-2.45, 3.79, 35.29], [0.09, 1.68, 33.7], [-1.84, 1.66, 34.94], [0.01, 0.2, 31.93], [-4.15, 5.94, 33.3], [0.19, 5.69, 33.0]], "relaxed_positions_A": [[-3.97, 3.95, 6.89], [-3.96, 5.94, 7.67], [-1.98, 3.97, 9.42], [-3.96, 3.96, 10.66], [-1.98, 5.95, 10.68], [-3.96, 5.95, 11.94], [-1.98, 3.96, 13.53], [-3.96, 3.96, 14.88], [-1.98, 5.95, 14.88], [-3.96, 5.95, 16.23], [-1.98, 3.96, 17.85], [-3.96, 3.96, 19.11], [-1.98, 5.95, 19.11], [-3.96, 5.95, 20.38], [-1.98, 3.96, 22.0], [-3.96, 3.96, 23.35], [-1.98, 5.95, 23.35], [-3.96, 5.95, 24.69], [-1.99, 3.97, 26.31], [-3.99, 3.96, 27.55], [-1.98, 5.95, 27.6], [-3.98, 5.95, 28.81], [-2.04, 3.99, 30.44], [-2.41, 5.8, 31.67], [-3.97, 7.92, 6.89], [-3.96, 9.9, 7.67], [-1.98, 7.93, 9.42], [-3.96, 7.93, 10.66], [-1.98, 9.91, 10.68], [-3.96, 9.91, 11.94], [-1.98, 7.93, 13.53], [-3.96, 7.93, 14.88], [-1.98, 9.91, 14.88], [-3.96, 9.91, 16.23], [-1.98, 7.93, 17.85], [-3.96, 7.93, 19.11], [-1.98, 9.91, 19.11], [-3.96, 9.91, 20.38], [-1.98, 7.93, 22.0], [-3.96, 7.93, 23.35], [-1.98, 9.91, 23.35], [-3.96, 9.91, 24.69], [-1.96, 7.93, 26.33], [-3.94, 7.93, 27.55], [-1.99, 9.91, 27.62], [-4.0, 9.91, 28.84], [-1.8, 7.84, 30.76], [-2.11, 9.9, 31.47], [3.96, 7.92, 6.89], [0.0, 1.97, 7.67], [-5.94, 3.97, 9.42], [-7.93, 3.96, 10.66], [-5.95, 5.95, 10.68], [0.0, 1.98, 11.94], [-5.95, 3.96, 13.53], [0.0, 0.0, 14.88], [-5.95, 5.95, 14.88], [0.0, 1.98, 16.23], [-5.95, 3.96, 17.85], [0.0, 0.0, 19.11], [-5.95, 5.95, 19.11], [0.0, 1.98, 20.38], [-5.95, 3.96, 22.0], [0.0, 0.0, 23.35], [-5.95, 5.95, 23.35], [0.0, 1.98, 24.69], [-5.97, 3.96, 26.3], [3.96, 7.93, 27.57], [-5.95, 5.94, 27.55], [0.01, 2.02, 28.84], [-5.97, 4.04, 30.63], [-5.67, 6.1, 31.54], [-0.01, 3.95, 6.89], [0.0, 5.94, 7.67], [-5.94, 7.93, 9.42], [0.0, 3.96, 10.66], [1.98, 5.95, 10.68], [0.0, 5.95, 11.94], [1.98, 3.96, 13.53], [0.0, 3.96, 14.88], [1.98, 5.95, 14.88], [0.0, 5.95, 16.23], [1.98, 3.96, 17.85], [0.0, 3.96, 19.11], [1.98, 5.95, 19.11], [0.0, 5.95, 20.38], [1.98, 3.96, 22.0], [0.0, 3.96, 23.35], [1.98, 5.95, 23.35], [0.0, 5.95, 24.69], [1.98, 3.97, 26.3], [-0.01, 3.97, 27.53], [1.97, 5.95, 27.59], [-0.01, 5.89, 28.9], [-5.92, 7.93, 30.37], [1.92, 5.86, 31.55], [-0.01, 7.92, 6.89], [0.0, 9.9, 7.67], [1.98, 7.93, 9.42], [0.0, 7.93, 10.66], [-1.98, 1.98, 10.68], [-3.96, 1.98, 11.94], [1.98, 7.93, 13.53], [0.0, 7.93, 14.88], [-1.98, 1.98, 14.88], [-3.96, 1.98, 16.23], [1.98, 7.93, 17.85], [0.0, 7.93, 19.11], [-1.98, 1.98, 19.11], [-3.96, 1.98, 20.38], [1.98, 7.93, 22.0], [0.0, 7.93, 23.35], [-1.98, 1.98, 23.35], [-3.96, 1.98, 24.69], [1.97, 7.93, 26.33], [0.0, 7.92, 27.64], [-1.99, 1.99, 27.58], [-3.96, 2.0, 28.84], [2.14, 7.93, 30.55], [-2.1, 2.05, 31.43], [2.66, 5.52, 50.71], [-1.6, 8.28, 50.44], [-3.79, 8.22, 49.92], [-0.38, 7.68, 48.61], [1.77, 8.42, 48.59], [-6.39, 3.42, 48.49], [-1.42, 8.38, 46.7], [-5.15, 9.45, 46.64], [0.63, 4.7, 46.62], [3.29, 6.68, 44.77], [-6.42, 3.37, 44.74], [1.87, 8.46, 44.73], [-5.06, 9.45, 42.89], [-1.46, 8.32, 42.87], [-3.65, 7.67, 42.84], [-0.35, 7.67, 41.01], [1.79, 8.46, 40.97], [-6.37, 3.42, 40.95], [-1.42, 8.38, 39.13], [-5.14, 9.45, 39.11], [0.65, 4.7, 39.07], [-4.65, 10.4, 37.1], [-2.49, 11.13, 37.12], [1.94, 8.32, 36.75], [2.44, 4.96, 35.58], [-1.81, 7.99, 35.04], [-3.95, 7.32, 35.14], [-0.94, 7.63, 32.92], [0.47, 9.51, 33.26], [-3.89, 10.01, 33.02], [-3.29, 3.54, 50.71], [0.39, 2.34, 50.44], [-1.8, 2.28, 49.92], [-6.33, 5.69, 48.61], [-4.18, 6.44, 48.59], [-0.44, 5.4, 48.49], [0.57, 2.44, 46.7], [-3.17, 3.5, 46.64], [-5.32, 2.72, 46.62], [-2.66, 4.7, 44.77], [-0.47, 5.35, 44.74], [-4.07, 6.47, 44.73], [-3.08, 3.5, 42.89], [0.52, 2.37, 42.87], [-1.67, 1.72, 42.84], [-6.29, 5.69, 41.01], [-4.15, 6.48, 40.97], [-0.42, 5.4, 40.95], [0.57, 2.43, 39.13], [-3.16, 3.51, 39.11], [-5.3, 2.71, 39.07], [-2.55, 4.76, 37.34], [-0.46, 5.62, 37.36], [-4.24, 6.23, 37.15], [-2.38, 3.82, 35.29], [0.11, 1.67, 33.72], [-1.83, 1.66, 34.93], [0.02, 0.16, 31.94], [-4.15, 5.95, 33.3], [0.18, 5.69, 33.1]], "largest_force_eV_per_A": 0.079}, "notes_on_the_results": {"warnings": ["LaCuOS's bare levels, and so the dipole, are those of its partly filled plane, and may be far from a real surface's. So may the line-up, where the crystals hardly bond.", "The joined cell has rearranged, moving an atom of Zn in ZnCl₂ by 2.7 Å, and another search could end elsewhere.", "The crystals have begun to react or mix, and the values include that. These atoms have lost at least half of their shortest bonds to their own crystal, and are bonded to the other: 1 Cl of ZnCl₂ (from Zn to Cu)."]}, "run_times": ["structure search with the learned potential PET-MAD and D3 (180 atoms): 347 s on 16 vCPUs (Intel Xeon).", "r²SCAN+rVV10 potentials and edges of a bulk crystal in our DFT code, 2 runs (8 to 12 atoms): 4 to 7 s each on 16 vCPUs (AMD EPYC).", "HSE06 band edges of a bulk crystal in our DFT code, 2 runs (8 to 12 atoms): 9 to 11 s each on 16 vCPUs (AMD EPYC).", "r²SCAN+rVV10 relaxation of a slab in our DFT code, 5 runs (60 to 180 atoms): 29 to 520 s each on 16 vCPUs (AMD EPYC, Intel Xeon).", "r²SCAN+rVV10 single point of a slab in our DFT code, 2 runs (180 atoms): 420 to 541 s each on 60 vCPUs (Intel Xeon).", "r²SCAN+rVV10 single point of a slab in our DFT code, 3 runs (60 to 120 atoms): 94 to 228 s each on 16 vCPUs (Intel Xeon)."]}